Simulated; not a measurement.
{"material": "Pm-3m YPt₃(111) on P6₃/mmc BN(0001)", "family": "metals on semiconductors and insulators", "design": {"substrate": "BN", "film": "YPt3", "fit": 1}, "method": "One abrupt interface between two stoichiometric slabs in vacuum, at 0 K, with the film strained to the substrate. Indices are on the axes of each space group's standard setting. Each crystal was relaxed beforehand in r²SCAN+rVV10 in VASP. The learned potential PET-MAD ranked its faces and endings, and with D3 chose the arrangement, and but for magnetic metals and some other magnets set the film's thinning and inner displacements and each slab's far face, which DFT holds as they are. r²SCAN+rVV10 in our DFT code (PAW, 480 eV, dipole correction) relaxed up to 6 Å on each side of the interface, and the same atoms of each slab alone, for up to three pairs of endings. The values are those of the pair with the highest work of separation less the cost of its two cuts, which is the potential's less what the bare slabs gain in DFT. Band edges are those of the unstrained bulk crystals in HSE06, plus any spin–orbit shift from r²SCAN in VASP, lined up by the atoms' potentials in each slab's middle, and followed to the interface along any field there.", "check_against_measurements": {"summary": "The barriers were compared with published measurements on 249 pairs, whatever face was measured and with a pair's two barriers related by its measured gap, and were 0.45 eV off for electrons and 0.53 for holes (root mean square), with the largest misses on wide gaps. Their differences between two substrates under one metal beat predicting none, though for electrons only narrowly without the gaps of over 5 eV, but those between two metals on one substrate didn't: they were 0.44 eV off against 0.38, though 70% of those measured at 0.2 eV or more had the right sign. The works were compared with those of 62 pairs, mostly from liquid drops on ceramics or glass and then raised by 28% (the median by which the solid metals' calculated surface energies exceed their liquids' measured surface tensions), and were 0.76 J/m² too high on average, most of all on nitrides, SiC and diamond, and their differences were worse than predicting none (1.04 against 0.54 J/m²). The dipole is unchecked. Where two metals' barriers were calculated to differ by 0.65 eV or more, the measured difference was typically a third of that, so a ranking of metals is the calculation's, and may not hold in real contacts. The 25 electron barriers that were calculated at 0.6 eV or less, with 1.5 eV or more for holes, were 0.5 eV too low on average. About a fifth of the library was added after this comparison: most of its magnets, ordered alloys and semimetals, every crystal of over 24 atoms, and those with Pr, Nd or a noble gas. Eleven electron barriers with those metals, seven of them Cr's, were then 0.77 eV off, or 0.43 without Cr on BN, which was 2.2 eV too low. Three more were stopped unfinished.", "properties": {"electron barrier": {"bar": "missed, with an error in a change of substrate of 0.63 eV, against a bar of 0.40 and 1.31 for predicting no change", "least_change_taken_as_resolved": "0.65 eV"}, "hole barrier": {"bar": "missed, with an error in a change of substrate of 0.80 eV, against a bar of 0.40 and 1.71 for predicting no change", "least_change_taken_as_resolved": "0.8 eV"}}, "failed": {"a barrier's change between two metals on one substrate": "an error of 0.44 eV, against a bar of 0.40 and 0.38 for predicting no change", "work of separation": "an error in a change of 1.04 J/m², against a bar of 0.45 and 0.54 for predicting no change"}}, "known_limit": "Against measurements of liquid metals on crystals with a gap, this method's works of separation did worse than predicting no change. They are those of ideal, clean faces, and can be many times the measured ones, above all on diamond, SiC and nitrides.", "warnings": ["Nothing tests how far the two crystals would react in time, or whether this interface could be grown. Other faces, endings or oxygen contents can give very different values."], "substrate": {"formula": "BN", "space_group": "P6_3/mmc", "lattice_lengths_A": [2.502, 2.502, 6.471], "face": "(0001)", "cells_in_the_ending": 1, "outer_planes_before_relaxing": "BN, BN at 3.2 Å", "on_the_relaxed_bare_face": "each element's outermost atom lies at a depth of 0.0 Å for N and 0.0 Å for B", "hse06_gap_eV": 5.52, "r2scan_rvv10_gap_without_spin_orbit_coupling_eV": 4.72, "spin_orbit_coupling_included": false, "bare_ionisation_energy_eV": 6.65, "bare_electron_affinity_eV": 1.13}, "film": {"formula": "YPt3", "space_group": "Pm-3m", "lattice_lengths_A": [4.088, 4.088, 4.088], "face": "(111)", "cells_in_the_ending": 1, "outer_planes_before_relaxing": "YPt₃, YPt₃ at 2.4 Å", "on_the_relaxed_bare_face": "each element's outermost atom lies at a depth of 0.0 Å for Y and 0.2 Å for Pt", "note": "The lattice lengths are the unstrained crystal's, and the bare levels the strained film's.", "bare_work_function_eV": 4.39}, "fit": "3 cells of YPt₃(111) on 16 of BN(0001), with [11-2] along [11-20], in 86.8 Å² and 252 atoms; the film is strained by −0.1% and −0.1% in the plane and +0.2% along its normal", "values": {"electron_barrier_eV": 2.29, "hole_barrier_eV": 3.23, "work_of_separation_J_per_m2": 0.56, "shortest_distance_across_A": 2.99, "interface_dipole_eV": 0.98}, "standard_errors": {}, "definitions": {"electron_barrier_eV": "The substrate's conduction edge less the Fermi level.", "hole_barrier_eV": "The Fermi level less the substrate's valence edge.", "work_of_separation_J_per_m2": "The energy to part the interface into two relaxed slabs, with the film still strained.", "shortest_distance_across_A": "The shortest distance between an atom of the substrate and one of the film.", "interface_dipole_eV": "How far joining raises the film's levels against the substrate's, from where a common vacuum level puts them."}, "search": ["the learned potential PET-MAD, with D3's dispersion, relaxed 32 placings, and has a work of separation of 0.57 J/m² for this one", "BN ends, before relaxing and in one cell of its face, in BN, BN at 3.2 Å", "YPt₃ ends, before relaxing and in one cell of its face, in YPt₃, YPt₃ at 2.4 Å"], "other_endings": [], "bonding": "shortest distance across 2.99 Å (Y–N, the film's atom first); contacts within 1.17 times their covalent radii and 0.7 Å of both atoms' shortest: Y–N 2.3 per nm² at 2.99 Å, Y–B 2.3 per nm² at 3.17–3.18 Å", "structure": {"cell_A": [[10.009, 0.0, 0.0], [-5.005, 8.668, 0.0], [0.0, 0.0, 43.2]], "symbols": "B N B N B N B N B N B N B N B N B N B N B N B N B N B N B N B N B N B N B N B N B N B N B N B N B N B N B N B N B N B N B N B N B N B N B N B N B N B N B N B N B N B N B N B N B N B N B N B N B N B N B N B N B N B N B N B N B N B N B N B N B N B N B N B N B N B N B N B N B N B N B N B N B N B N B N B N B N B N B N B N B N B N B N B N B N B N B N B N B N B N B N B N B N B N B N B N Y Pt Pt Pt Y Pt Pt Pt Y Pt Pt Pt Y Pt Pt Pt Y Pt Pt Pt Y Pt Pt Pt Y Pt Pt Pt Y Pt Pt Pt Y Pt Pt Pt Y Pt Pt Pt Y Pt Pt Pt Y Pt Pt Pt Y Pt Pt Pt Y Pt Pt Pt Y Pt Pt Pt", "substrate_atoms": 192, "positions_from_the_learned_potential_A": [[0.02, 1.44, 6.94], [1.27, 0.72, 6.94], [1.24, 0.71, 10.26], [-0.01, 1.44, 10.26], [0.0, 1.44, 13.63], [1.25, 0.72, 13.63], [1.25, 0.72, 16.86], [0.0, 1.44, 16.86], [0.0, 1.44, 20.21], [1.25, 0.72, 20.21], [1.24, 0.71, 23.47], [-0.01, 1.44, 23.46], [-1.23, 3.61, 6.94], [0.02, 2.89, 6.94], [-0.01, 2.88, 10.26], [-1.26, 3.6, 10.26], [-1.25, 3.61, 13.63], [0.0, 2.89, 13.63], [0.0, 2.89, 16.86], [-1.25, 3.61, 16.86], [-1.25, 3.61, 20.21], [0.0, 2.89, 20.21], [0.0, 2.88, 23.53], [-1.26, 3.6, 23.69], [-2.49, 5.78, 6.94], [-1.23, 5.06, 6.94], [-1.26, 5.05, 10.26], [-2.51, 5.77, 10.26], [-2.5, 5.78, 13.63], [-1.25, 5.06, 13.63], [-1.25, 5.06, 16.86], [-2.5, 5.78, 16.86], [-2.5, 5.78, 20.21], [-1.25, 5.06, 20.21], [-1.26, 5.06, 23.65], [-2.51, 5.77, 23.56], [-3.74, 7.95, 6.94], [-2.49, 7.22, 6.94], [-2.51, 7.21, 10.26], [-3.76, 7.94, 10.26], [-3.75, 7.95, 13.63], [-2.5, 7.22, 13.63], [-2.5, 7.22, 16.86], [-3.75, 7.95, 16.86], [-3.75, 7.95, 20.21], [-2.5, 7.22, 20.21], [-2.52, 7.21, 23.59], [-3.76, 7.94, 23.49], [2.52, 1.44, 6.94], [3.77, 0.72, 6.94], [3.74, 0.71, 10.26], [2.49, 1.44, 10.26], [2.5, 1.44, 13.63], [3.75, 0.72, 13.63], [3.75, 0.72, 16.86], [2.5, 1.44, 16.86], [2.5, 1.45, 20.21], [3.75, 0.72, 20.22], [3.74, 0.72, 23.47], [2.49, 1.44, 23.41], [1.27, 3.61, 6.94], [2.52, 2.89, 6.94], [2.49, 2.88, 10.26], [1.24, 3.6, 10.26], [1.25, 3.61, 13.63], [2.5, 2.89, 13.63], [2.5, 2.89, 16.86], [1.25, 3.61, 16.86], [1.25, 3.61, 20.21], [2.5, 2.89, 20.21], [2.49, 2.88, 23.43], [1.24, 3.61, 23.46], [0.02, 5.78, 6.94], [1.27, 5.06, 6.94], [1.24, 5.05, 10.26], [-0.01, 5.77, 10.26], [0.0, 5.78, 13.63], [1.25, 5.06, 13.63], [1.25, 5.06, 16.86], [0.0, 5.78, 16.86], [0.0, 5.78, 20.21], [1.25, 5.06, 20.21], [1.24, 5.05, 23.55], [-0.01, 5.77, 23.58], [-1.23, 7.95, 6.94], [0.02, 7.22, 6.94], [-0.01, 7.21, 10.26], [-1.26, 7.94, 10.26], [-1.25, 7.95, 13.63], [0.0, 7.22, 13.63], [0.0, 7.22, 16.86], [-1.25, 7.95, 16.86], [-1.25, 7.95, 20.21], [0.0, 7.22, 20.21], [-0.0, 7.21, 23.59], [-1.26, 7.95, 23.66], [5.02, 1.44, 6.94], [6.27, 0.72, 6.94], [6.25, 0.71, 10.26], [4.99, 1.44, 10.26], [5.0, 1.44, 13.63], [6.26, 0.72, 13.63], [6.26, 0.72, 16.86], [5.0, 1.44, 16.86], [5.0, 1.45, 20.21], [6.26, 0.72, 20.21], [6.25, 0.71, 23.46], [5.0, 1.44, 23.42], [3.77, 3.61, 6.94], [5.02, 2.89, 6.94], [5.0, 2.88, 10.26], [3.74, 3.6, 10.26], [3.75, 3.61, 13.63], [5.0, 2.89, 13.63], [5.0, 2.89, 16.86], [3.75, 3.61, 16.86], [3.75, 3.61, 20.21], [5.0, 2.89, 20.21], [5.0, 2.88, 23.43], [3.74, 3.6, 23.41], [2.52, 5.78, 6.94], [3.77, 5.06, 6.94], [3.74, 5.05, 10.26], [2.49, 5.77, 10.26], [2.5, 5.78, 13.63], [3.75, 5.06, 13.63], [3.75, 5.06, 16.86], [2.5, 5.78, 16.86], [2.5, 5.78, 20.21], [3.75, 5.06, 20.22], [3.75, 5.04, 23.46], [2.5, 5.77, 23.53], [1.27, 7.95, 6.94], [2.52, 7.22, 6.94], [2.49, 7.21, 10.26], [1.24, 7.94, 10.26], [1.25, 7.95, 13.63], [2.5, 7.22, 13.63], [2.5, 7.22, 16.86], [1.25, 7.95, 16.86], [1.25, 7.95, 20.21], [2.5, 7.22, 20.21], [2.49, 7.22, 23.5], [1.24, 7.94, 23.47], [7.52, 1.44, 6.94], [8.77, 0.72, 6.94], [8.75, 0.71, 10.26], [7.5, 1.44, 10.26], [7.51, 1.44, 13.63], [8.76, 0.72, 13.63], [8.76, 0.72, 16.86], [7.51, 1.44, 16.86], [7.51, 1.44, 20.21], [8.76, 0.72, 20.2], [8.75, 0.71, 23.47], [7.5, 1.44, 23.45], [6.27, 3.61, 6.94], [7.52, 2.89, 6.94], [7.5, 2.88, 10.26], [6.25, 3.6, 10.26], [6.26, 3.61, 13.63], [7.51, 2.89, 13.63], [7.51, 2.89, 16.86], [6.26, 3.61, 16.86], [6.26, 3.61, 20.21], [7.51, 2.89, 20.21], [7.49, 2.88, 23.53], [6.25, 3.61, 23.48], [5.02, 5.78, 6.94], [6.27, 5.06, 6.94], [6.25, 5.05, 10.26], [4.99, 5.77, 10.26], [5.0, 5.78, 13.63], [6.26, 5.06, 13.63], [6.26, 5.06, 16.86], [5.0, 5.78, 16.86], [5.01, 5.78, 20.21], [6.26, 5.06, 20.21], [6.25, 5.05, 23.56], [4.99, 5.77, 23.54], [3.77, 7.95, 6.94], [5.02, 7.22, 6.94], [5.0, 7.21, 10.26], [3.74, 7.94, 10.26], [3.75, 7.95, 13.63], [5.0, 7.22, 13.63], [5.0, 7.22, 16.86], [3.75, 7.95, 16.86], [3.75, 7.95, 20.2], [5.01, 7.22, 20.21], [5.0, 7.22, 23.5], [3.74, 7.94, 23.45], [-2.91, 5.74, 36.26], [-0.41, 1.42, 36.03], [4.59, 7.17, 36.03], [-2.89, 8.63, 36.03], [-1.24, 8.63, 33.72], [-3.73, 7.17, 33.73], [1.27, 1.42, 33.73], [-1.26, 5.74, 33.73], [-4.58, 8.63, 31.38], [-2.08, 4.29, 31.38], [-2.08, 7.18, 31.38], [5.43, 5.74, 31.38], [-2.91, 5.74, 29.02], [-0.42, 1.42, 29.03], [4.58, 7.16, 29.03], [-2.89, 8.63, 29.04], [-1.24, 8.61, 26.54], [-3.75, 7.2, 26.73], [1.26, 1.42, 26.74], [-1.24, 5.74, 26.74], [2.1, 8.63, 36.26], [4.59, 4.31, 36.03], [4.59, 1.4, 36.03], [7.12, 2.85, 36.03], [-1.24, 2.85, 33.72], [6.28, 1.39, 33.73], [6.28, 4.31, 33.73], [3.74, 8.63, 33.73], [5.43, 2.85, 31.38], [2.93, 7.18, 31.38], [7.93, 1.4, 31.38], [0.43, 8.63, 31.38], [2.1, 8.63, 29.03], [4.59, 4.31, 29.03], [4.59, 1.39, 29.03], [7.12, 2.85, 29.04], [-1.25, 2.87, 26.53], [6.27, 1.41, 26.74], [6.26, 4.29, 26.72], [3.76, 8.64, 26.73], [2.1, 2.85, 36.26], [-0.41, 7.2, 36.03], [-0.41, 4.29, 36.03], [2.11, 5.74, 36.03], [3.76, 5.74, 33.72], [1.27, 4.28, 33.73], [1.27, 7.2, 33.73], [3.74, 2.85, 33.73], [0.43, 5.74, 31.38], [2.93, 1.4, 31.38], [2.93, 4.29, 31.38], [0.43, 2.85, 31.38], [2.09, 2.85, 29.03], [-0.42, 7.2, 29.03], [-0.42, 4.28, 29.03], [2.12, 5.74, 29.02], [3.77, 5.74, 26.53], [1.27, 4.29, 26.73], [1.27, 7.19, 26.73], [3.76, 2.84, 26.73]], "relaxed_positions_A": [[0.02, 1.44, 6.94], [1.27, 0.72, 6.94], [1.24, 0.71, 10.26], [-0.01, 1.44, 10.26], [0.0, 1.44, 13.63], [1.25, 0.72, 13.63], [1.25, 0.72, 16.86], [0.0, 1.44, 16.86], [-0.0, 1.45, 20.15], [1.25, 0.73, 20.15], [1.26, 0.73, 23.43], [0.0, 1.45, 23.42], [-1.23, 3.61, 6.94], [0.02, 2.89, 6.94], [-0.01, 2.88, 10.26], [-1.26, 3.6, 10.26], [-1.25, 3.61, 13.63], [0.0, 2.89, 13.63], [0.0, 2.89, 16.86], [-1.25, 3.61, 16.86], [-1.25, 3.62, 20.16], [0.0, 2.9, 20.16], [0.02, 2.89, 23.45], [-1.25, 3.61, 23.59], [-2.49, 5.78, 6.94], [-1.23, 5.06, 6.94], [-1.26, 5.05, 10.26], [-2.51, 5.77, 10.26], [-2.5, 5.78, 13.63], [-1.25, 5.06, 13.63], [-1.25, 5.06, 16.86], [-2.5, 5.78, 16.86], [-2.5, 5.79, 20.17], [-1.25, 5.06, 20.17], [-1.25, 5.07, 23.56], [-2.5, 5.78, 23.47], [-3.74, 7.95, 6.94], [-2.49, 7.22, 6.94], [-2.51, 7.21, 10.26], [-3.76, 7.94, 10.26], [-3.75, 7.95, 13.63], [-2.5, 7.22, 13.63], [-2.5, 7.22, 16.86], [-3.75, 7.95, 16.86], [-3.75, 7.95, 20.16], [-2.5, 7.23, 20.16], [-2.51, 7.22, 23.52], [-3.75, 7.95, 23.44], [2.52, 1.44, 6.94], [3.77, 0.72, 6.94], [3.74, 0.71, 10.26], [2.49, 1.44, 10.26], [2.5, 1.44, 13.63], [3.75, 0.72, 13.63], [3.75, 0.72, 16.86], [2.5, 1.44, 16.86], [2.5, 1.45, 20.15], [3.75, 0.73, 20.15], [3.76, 0.74, 23.41], [2.51, 1.45, 23.37], [1.27, 3.61, 6.94], [2.52, 2.89, 6.94], [2.49, 2.88, 10.26], [1.24, 3.6, 10.26], [1.25, 3.61, 13.63], [2.5, 2.89, 13.63], [2.5, 2.89, 16.86], [1.25, 3.61, 16.86], [1.25, 3.62, 20.16], [2.5, 2.9, 20.15], [2.51, 2.9, 23.38], [1.26, 3.62, 23.39], [0.02, 5.78, 6.94], [1.27, 5.06, 6.94], [1.24, 5.05, 10.26], [-0.01, 5.77, 10.26], [0.0, 5.78, 13.63], [1.25, 5.06, 13.63], [1.25, 5.06, 16.86], [0.0, 5.78, 16.86], [0.0, 5.78, 20.17], [1.25, 5.06, 20.16], [1.25, 5.06, 23.49], [0.01, 5.78, 23.51], [-1.23, 7.95, 6.94], [0.02, 7.22, 6.94], [-0.01, 7.21, 10.26], [-1.26, 7.94, 10.26], [-1.25, 7.95, 13.63], [0.0, 7.22, 13.63], [0.0, 7.22, 16.86], [-1.25, 7.95, 16.86], [-1.25, 7.95, 20.16], [-0.0, 7.23, 20.16], [0.01, 7.23, 23.52], [-1.25, 7.96, 23.59], [5.02, 1.44, 6.94], [6.27, 0.72, 6.94], [6.25, 0.71, 10.26], [4.99, 1.44, 10.26], [5.0, 1.44, 13.63], [6.26, 0.72, 13.63], [6.26, 0.72, 16.86], [5.0, 1.44, 16.86], [5.0, 1.45, 20.15], [6.26, 0.73, 20.15], [6.26, 0.73, 23.43], [5.01, 1.45, 23.39], [3.77, 3.61, 6.94], [5.02, 2.89, 6.94], [5.0, 2.88, 10.26], [3.74, 3.6, 10.26], [3.75, 3.61, 13.63], [5.0, 2.89, 13.63], [5.0, 2.89, 16.86], [3.75, 3.61, 16.86], [3.75, 3.62, 20.15], [5.0, 2.9, 20.15], [5.01, 2.9, 23.4], [3.76, 3.62, 23.35], [2.52, 5.78, 6.94], [3.77, 5.06, 6.94], [3.74, 5.05, 10.26], [2.49, 5.77, 10.26], [2.5, 5.78, 13.63], [3.75, 5.06, 13.63], [3.75, 5.06, 16.86], [2.5, 5.78, 16.86], [2.5, 5.79, 20.15], [3.75, 5.06, 20.15], [3.76, 5.06, 23.39], [2.51, 5.78, 23.48], [1.27, 7.95, 6.94], [2.52, 7.22, 6.94], [2.49, 7.21, 10.26], [1.24, 7.94, 10.26], [1.25, 7.95, 13.63], [2.5, 7.22, 13.63], [2.5, 7.22, 16.86], [1.25, 7.95, 16.86], [1.25, 7.95, 20.16], [2.5, 7.23, 20.16], [2.51, 7.24, 23.45], [1.26, 7.95, 23.42], [7.52, 1.44, 6.94], [8.77, 0.72, 6.94], [8.75, 0.71, 10.26], [7.5, 1.44, 10.26], [7.51, 1.44, 13.63], [8.76, 0.72, 13.63], [8.76, 0.72, 16.86], [7.51, 1.44, 16.86], [7.51, 1.45, 20.15], [8.76, 0.73, 20.15], [8.76, 0.73, 23.43], [7.51, 1.45, 23.41], [6.27, 3.61, 6.94], [7.52, 2.89, 6.94], [7.5, 2.88, 10.26], [6.25, 3.6, 10.26], [6.26, 3.61, 13.63], [7.51, 2.89, 13.63], [7.51, 2.89, 16.86], [6.26, 3.61, 16.86], [6.26, 3.62, 20.16], [7.51, 2.9, 20.16], [7.5, 2.89, 23.46], [6.26, 3.62, 23.42], [5.02, 5.78, 6.94], [6.27, 5.06, 6.94], [6.25, 5.05, 10.26], [4.99, 5.77, 10.26], [5.0, 5.78, 13.63], [6.26, 5.06, 13.63], [6.26, 5.06, 16.86], [5.0, 5.78, 16.86], [5.0, 5.79, 20.16], [6.26, 5.06, 20.16], [6.26, 5.06, 23.48], [5.0, 5.78, 23.47], [3.77, 7.95, 6.94], [5.02, 7.22, 6.94], [5.0, 7.21, 10.26], [3.74, 7.94, 10.26], [3.75, 7.95, 13.63], [5.0, 7.22, 13.63], [5.0, 7.22, 16.86], [3.75, 7.95, 16.86], [3.75, 7.95, 20.15], [5.0, 7.23, 20.16], [5.01, 7.23, 23.45], [3.76, 7.95, 23.41], [-2.9, 5.76, 36.25], [-0.41, 1.44, 36.02], [4.6, 7.19, 36.02], [-2.89, 8.65, 36.02], [-1.23, 8.65, 33.71], [-3.72, 7.18, 33.72], [1.28, 1.44, 33.72], [-1.26, 5.76, 33.72], [-4.57, 8.65, 31.37], [-2.07, 4.31, 31.37], [-2.07, 7.2, 31.37], [5.44, 5.76, 31.37], [-2.91, 5.75, 29.02], [-0.41, 1.44, 29.01], [4.59, 7.18, 29.01], [-2.88, 8.64, 29.01], [-1.24, 8.63, 26.5], [-3.73, 7.19, 26.73], [1.26, 1.41, 26.73], [-1.25, 5.74, 26.74], [2.1, 8.65, 36.25], [4.6, 4.33, 36.02], [4.6, 1.41, 36.02], [7.12, 2.87, 36.02], [-1.23, 2.87, 33.71], [6.28, 1.4, 33.72], [6.28, 4.33, 33.72], [3.75, 8.65, 33.72], [5.44, 2.87, 31.37], [2.94, 7.2, 31.37], [7.94, 1.42, 31.37], [0.43, 8.65, 31.37], [2.1, 8.64, 29.02], [4.59, 4.33, 29.01], [4.59, 1.4, 29.01], [7.13, 2.86, 29.01], [-1.24, 2.87, 26.49], [6.27, 1.4, 26.74], [6.26, 4.3, 26.73], [3.75, 8.64, 26.73], [2.1, 2.87, 36.25], [-0.41, 7.22, 36.02], [-0.41, 4.3, 36.02], [2.12, 5.76, 36.02], [3.77, 5.76, 33.71], [1.28, 4.29, 33.72], [1.28, 7.22, 33.72], [3.75, 2.87, 33.72], [0.43, 5.76, 31.37], [2.94, 1.42, 31.37], [2.94, 4.31, 31.37], [0.43, 2.87, 31.37], [2.1, 2.86, 29.02], [-0.41, 7.22, 29.01], [-0.41, 4.29, 29.01], [2.12, 5.75, 29.01], [3.76, 5.75, 26.49], [1.27, 4.29, 26.73], [1.26, 7.2, 26.73], [3.75, 2.86, 26.73]], "largest_force_eV_per_A": 0.02}, "run_times": ["structure search with the learned potential PET-MAD and D3 (252 atoms): 1,009 s on 16 vCPUs (AMD EPYC).", "r²SCAN+rVV10 potentials and edges of a bulk crystal in our DFT code (4 atoms): 3 s on 16 vCPUs (AMD EPYC).", "HSE06 band edges of a bulk crystal in our DFT code (4 atoms): 4 s on 16 vCPUs (AMD EPYC).", "r²SCAN+rVV10 relaxation of a slab in our DFT code, 3 runs (60 to 252 atoms): 52 to 1,234 s each on 16 vCPUs (Intel Xeon).", "r²SCAN+rVV10 single point of a slab in our DFT code, 3 runs (60 to 252 atoms): 114 to 484 s each on 16 vCPUs (Intel Xeon)."]}